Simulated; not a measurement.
{"reaction": "Si(CH3)3(N(CH3)2) + cyclo[OSiH2OSiH2] → Si(CH3)3(OSiH2OSiH2N(CH3)2)", "site": "cyclo[OSiH2OSiH2] stands for a siloxane ring of two Si. The surface is silica.", "what": "Exchange, which opens the ring. It breaks Si–N and Si–O, and makes Si–O and Si–N.", "about": "In area-selective deposition, unwanted growth often starts at a few sites or flaws of the surface that should stay bare. This is one first reaction at such a site, of a precursor, a fragment of one, an inhibitor, a co-reactant or a by-product. The second reactant is a small molecule that stands for one site of a surface, and its other groups only cap the bonds that would go on into the solid. It's free in the gas, so it lacks the solid's stiffness, crowding and neighbouring sites, and a cap that bends round and binds can set a value or a trend. Each molecule is taken as a monomer, though some dimerise, as many of Al's do. The entropies and rates are those of two free molecules, so they don't give a chance of sticking to a surface. The reaction was listed by rule, so the same pair may react faster in another way, and its molecules may never have been made. A complex may be held by a cap, and needn't be the lowest. Formulas show which atoms were joined at the start, and no multiple bonds.", "method": {"program": "PySCF 2.15.1, in Gaussian basis sets with density fitting. Elements beyond Kr have scalar-relativistic core potentials, and lighter ones no relativity.", "search": "The learned potential OrbMol-v2 searched each molecule's shapes, conformers and spins. It sought the path from random guesses with the bonds half made, and by drawing the free molecules together, and followed each saddle down on both sides. Isomers of one complex are taken to interconvert freely.", "structures": "The lowest few forms of each molecule and the lowest path's saddles were relaxed in ωB97X-D3(BJ), in def2-TZVP with def2-SVP on C and H. So were that path's intermediates, and the reactants' complex and the deepest one where the potential binds them by over 34 kJ/mol, in one whole spin. That functional also gave the harmonic vibrations (by finite differences), the dipoles, the Mayer bond orders and the Hirshfeld charges, whose free atoms are spherical, spin-restricted Hartree–Fock ones.", "energies": "Single points on those structures in def2-TZVPD, with no counterpoise correction. ωB97M-V is the main method, and each molecule has the spin that is lowest in it. Open shells are unrestricted, and so is a singlet saddle, pair's complex or molecule with a partly filled d shell, where ωB97X-D3(BJ) finds that lower. Those states were tested for stability only in that functional, from which the others start. The d⁰ molecules of Cr, Ru and Os were tested too, unless a doubt says otherwise, but are taken as open shells only where all four functionals prefer that by 8 kJ/mol or more, since exact exchange favours it. Other singlet molecules are restricted and untested. r²SCAN has no exact exchange, and usually puts barriers too low. Spin–orbit coupling is left out, but for the levels of free O, OH and halogen atoms, which are from separate first-order PBE0 runs in our DFT code.", "thermal_terms": "Ideal gases at 1 bar, of rigid rotors with unscaled harmonic vibrations, each in one conformer. The entropy of modes under about 100 cm⁻¹ is damped by Grimme's formula. All the methods share these terms.", "rates": "Transition-state theory from the free reactants over each saddle, with Eckart's tunnelling. That is in series with their meeting, as hard spheres 5 Å across, and with the products' parting, by detailed balance with such a meeting (or for a single product, with its falling apart at kT/h). They're forward rates, in the limit of high pressure, with any complex in a steady state. An error of 10 kJ/mol changes one eightfold at 300 °C. The shared entropies' error can be tenfold too, and isn't in the spread."}, "known_errors": ["Against measurements on small molecules, ωB97M-V missed three of our five marks. Its reaction enthalpies are off by 7 kJ/mol on average (8%) in 27 cases with no transition metal, which passed, and by 20 (24%) in 14 with one, which missed. Its 16 rates of abstraction are off threefold on average, which passed. Its 12 other rates are off twentyfold, and their changes between like cases by 106%, which missed. The worst are its only two of transition metals: Ti(NMe2)4 with NH3 is ten million times too slow, for no known reason, and Fe(CO)4 with H2, which changes spin, 20,000 times too fast. Its 20 activation energies are off by 7 kJ/mol (42%), which missed. In that order CCSD(T), which lacks that Ti case, is off by 6%, 16%, elevenfold, eightfold and 21%. Four more cases have no calculated rate. Nearly all the rates are of silanes and germanes, and none is of Mo, W, Ru, Rh or Ir, nor of an exchange between centres, a silylation, an addition to an oxo or a transfer of O.", "In 47 random cases with a rate, most of them small, a separate search from other random starts gave one over ten times higher in 1 (2%), by 300,000 times, and over ten times lower in 2.", "DFT refines only the potential's lowest saddle for a stage, unless that fails. ", "No site's model was checked against a measurement on a surface. So a small difference between two sites may be chance."], "molecules": {"Si(CH3)3(N(CH3)2)": {"spin": "singlet", "reacting_bonds": ["Si–N 1.74 Å, order 1.07"], "charges_e": ["Si +0.41"], "dipole_D": 0.31, "symmetry_number": 1}, "cyclo[OSiH2OSiH2]": {"spin": "singlet", "reacting_bonds": ["Si–O 1.68 Å, order 1.06"], "charges_e": ["Si +0.50"], "dipole_D": 0.0, "symmetry_number": 4}, "Si(CH3)3(OSiH2OSiH2N(CH3)2)": {"spin": "singlet", "reacting_bonds": ["Si–O 1.66 Å, order 1.04", "Si–N 1.70 Å, order 1.18"], "charges_e": ["Si +0.45", "Si +0.43"], "dipole_D": 1.6, "symmetry_number": 1}}, "the_parted_bond_in_the_product": "Si–N 4.63 Å, order 0.00", "reaction_enthalpy_at_298_K_kJ_mol": {"ωB97M-V": -161.3, "PW6B95-D3(BJ)": -159.2, "PBE0-D3(BJ)": -162.6, "r²SCAN-D4": -163.1, "range": "3.9 kJ/mol, 2% of their mean size", "signs": "agree"}, "of_which_zero_point_kJ_mol": 5.7, "reaction_entropy_at_298_K_J_mol_K": -148.8, "ωB97M-V_reaction_free_energy_at_1_bar_kJ_mol": {"100 °C": -104.4, "200 °C": -87.6, "300 °C": -70.7, "400 °C": -53.7}, "paths": [{"whole_spin": "singlet", "tries": 128, "path": "The lowest found. A lower one may exist.", "stages": [{"imaginary_mode_cm-1": "116i", "enthalpy_over_the_free_reactants_at_298_K_kJ_mol": {"ωB97M-V": 2.9, "PW6B95-D3(BJ)": 2.0, "PBE0-D3(BJ)": 5.5, "r²SCAN-D4": 6.9, "range": "4.9 kJ/mol, of values near zero", "signs": "too near zero to tell"}, "of_which_zero_point_kJ_mol": 12.0, "entropy_at_298_K_J_mol_K": -205.2, "parting": ["Si–N 1.98 Å, order 0.62", "Si–O 2.23 Å, order 0.32"], "forming": ["Si–O 1.92 Å, order 0.60", "Si–N 1.84 Å, order 0.80"], "charge_on_the_first_reactants_atoms_e": 0.18, "structure_Å": "C 0.00 0.00 0.00; H -0.43 0.81 0.60; H -0.73 -0.82 -0.07; H 0.91 -0.37 0.49; N 0.33 0.49 -1.36; C -0.86 1.15 -1.95; H -1.71 0.46 -1.95; H -0.65 1.46 -2.98; H -1.11 2.04 -1.36; Si 1.86 1.75 -1.42; C 1.26 2.68 0.17; H 0.25 3.14 0.10; H 1.97 3.52 0.29; H 1.31 2.10 1.10; C 3.46 1.05 -0.73; H 3.33 -0.02 -0.50; H 4.26 1.11 -1.48; H 3.78 1.56 0.20; C 1.82 3.25 -2.57; H 1.81 4.21 -2.02; H 2.69 3.24 -3.24; H 0.93 3.24 -3.22; O 2.16 0.67 -2.98; Si 1.65 0.37 -4.48; H 0.95 1.49 -5.15; H 2.72 -0.16 -5.37; O 0.57 -0.82 -4.06; Si 0.75 -0.96 -2.42; H -0.42 -1.82 -2.07; H 1.93 -1.64 -1.85"}], "lowest_complexes_found": [{"what": "the reactants' complex", "enthalpy_over_the_free_reactants_at_298_K_kJ_mol": {"ωB97M-V": -55.3, "PW6B95-D3(BJ)": -55.9, "PBE0-D3(BJ)": -54.3, "r²SCAN-D4": -53.1, "range": "2.8 kJ/mol, 5% of their mean size", "signs": "agree"}, "entropy_at_298_K_J_mol_K": -192.4, "parting": ["Si–N 1.82 Å, order 0.82", "Si–O 1.71 Å, order 0.94"], "forming": ["Si–O 3.04 Å, order 0.03", "Si–N 2.12 Å, order 0.48"], "charge_on_the_first_reactants_atoms_e": 0.28}]}], "rates": {"°C": [100, 200, 300, 400], "log10_rate_constant_cm3_per_molecule_and_s": {"ωB97M-V": [-17.5, -17.3, -17.1, -16.9], "PW6B95-D3(BJ)": [-17.4, -17.2, -17.0, -16.8], "PBE0-D3(BJ)": [-17.9, -17.6, -17.3, -17.1], "r²SCAN-D4": [-18.1, -17.7, -17.4, -17.2], "range": [0.7, 0.5, 0.4, 0.4]}, "ωB97M-V_log10_chance_per_collision": [-8.0, -7.8, -7.7, -7.5], "ωB97M-V_limited_at_300_°C_by": "a saddle", "ωB97M-V_tunnelling_factor_at_the_highest_saddle": [1.0, 1.0, 1.0, 1.0]}, "doubts": ["Some of these results are doubtful; see the notes after them."], "notes_on_the_results": {"doubts": ["Its highest saddle lies below the free reactants in electronic energy, where transition-state theory overstates the rate. No barrier was sought on the way into the complex before it."]}, "run_times": ["search over shapes, conformers and spins, with the learned potential OrbMol-v2, 2 runs (8 to 22 atoms): 16 to 74 s each on 4 vCPUs (AMD EPYC).", "ωB97X-D3(BJ) relaxations and vibrations, and single points in four functionals, in PySCF, 2 runs (8 to 22 atoms): 87 to 660 s each on 8 vCPUs (AMD EPYC).", "search over shapes, conformers and spins, with the learned potential OrbMol-v2 (30 atoms): 213 s on 16 vCPUs (AMD EPYC).", "ωB97X-D3(BJ) relaxations and vibrations, and single points in four functionals, in PySCF (30 atoms): 2,787 s on 16 vCPUs (Intel Xeon).", "search for a reaction's path, with the learned potential OrbMol-v2, 2 runs (30 atoms): 813 to 1,514 s each on 16 vCPUs (AMD EPYC, Intel Xeon).", "ωB97X-D3(BJ) saddle search and vibrations, and single points in four functionals, in PySCF (30 atoms): 3,032 s on 16 vCPUs (AMD EPYC).", "ωB97X-D3(BJ) relaxation of a complex, its vibrations, and single points in four functionals, in PySCF (30 atoms): 2,630 s on 16 vCPUs (AMD EPYC)."]}